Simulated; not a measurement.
{"formula": "PtGeAs", "space_group": "P2_1/c", "property": "orbital make-up of the electronic states", "method": {"name": "r²SCAN, with Löwdin's projections of the states", "program": "our DFT code", "known_error": "In our tests on 61 crystals, our DFT code and VASP agreed within 0.05 eV on a centre and 1 point on a share nine times in ten, but another choice of orbitals often changes a share by 10 to 60% of itself, and typically moves a centre by 0.1 eV, or by 0.3 for an early metal's d and 0.7 for a metal's p."}, "notes": ["Our DFT code projects the states on free atoms' orbitals, made orthogonal by Löwdin's method, and our own script averages over energy, so counts and shares are approximate.", "A shell's centre is the mean energy of the middle 80% of its filled states, over all its element's atoms, and its marks are the means around their 10% and 90% points. Its count includes its share of the bonds, so a formally empty shell has one too.", "Energies are from the valence-band top, and states are counted down to −12 eV, or −17 for Ge 4s, Ge 4p, As 4s and As 4p. A shell may have gaps between its marks, so its centre is a mean and needn't be a level. Weight in a distant band can pull a mark far out, and the centre too.", "The shares of the highest filled and the lowest empty state are means over any states that are degenerate with them. Those within 0.3 eV can differ, since a flatter band nearby can outweigh that state.", "The rest of the states lies in shells that aren't named, such as most elements' outer s, or in no orbital, as between the atoms. Most metals' empty p shells aren't projected on, so their neighbours' counts and shares take in part of that weight.", "These states are calculated without spin–orbit coupling, which would split Pt 5d, and could mix or swap the make-up of the band edges."], "caution": "The crystal's structure or ground state is in some doubt; see the notes after the results.", "values": {"filled_shells": {"Pt 5d": {"electrons_per_atom": 8.8, "centre_eV": -4.42, "lower_mark_eV": -6.6, "upper_mark_eV": -2.6}, "Ge 4s": {"electrons_per_atom": 1.5, "centre_eV": -8.73, "lower_mark_eV": -11.9, "upper_mark_eV": -3.1}, "Ge 4p": {"electrons_per_atom": 2.6, "centre_eV": -3.9, "lower_mark_eV": null, "upper_mark_eV": -1.0}, "As 4s": {"electrons_per_atom": 1.7, "centre_eV": -11.35, "lower_mark_eV": -13.1, "upper_mark_eV": -5.3}, "As 4p": {"electrons_per_atom": 3.4, "centre_eV": -3.76, "lower_mark_eV": -7.4, "upper_mark_eV": -1.0}}, "shares_within_0.3_eV_of_the_valence_band_top_percent": {"As 4p": 44, "Ge 4p": 36, "Pt 5d": 10, "Ge 4s": 3, "As 4s": 1, "the rest": 6}, "shares_within_0.3_eV_of_the_conduction_band_bottom_percent": {"Pt 5d": 32, "Ge 4p": 30, "As 4p": 19, "As 4s": 9, "Ge 4s": 5, "the rest": 5}, "shares_of_the_highest_filled_state_percent": {"Ge 4p": 45, "As 4p": 33, "Pt 5d": 9, "Ge 4s": 4, "the rest": 8}, "shares_of_the_lowest_empty_state_percent": {"Pt 5d": 43, "Ge 4s": 21, "As 4p": 14, "As 4s": 12, "Ge 4p": 7, "the rest": 2}}, "structure": {"cell": {"a": 6.201, "b": 6.199, "c": 6.295, "beta": 115.29}, "sites": [["Pt", "4e", 0.2335, -0.0006, 0.216], ["Ge", "4e", 0.1629, 0.631, 0.3192], ["As", "4e", 0.3372, 0.1242, 0.6342]], "relaxed_in": "r²SCAN", "starting_structure": "a guess, made by putting other elements into another crystal's structure, and relaxing or resizing it with learned potentials"}, "ground_state": {"method": "r²SCAN", "program": "our DFT code", "energy_above_hull_meV_per_atom": 0, "magnetic_order": "none"}, "notes_on_the_results": {"notes": ["Part of Ge 4p lies far down, among the s bands, which pull its lower mark down to −9.0 eV, so that isn't given as a value.", "The remaining notes are on the crystal's structure and ground state.", "In r²SCAN, a gap as narrow as this crystal's is often half the real one, or less."]}, "run_times": {"this_property": ["Our DFT code, r²SCAN single point with density of states (12 atoms, 5×5×5 k-mesh, 900-point k-mesh for the density of states): 37 s on 16 vCPUs (AMD EPYC)."]}}